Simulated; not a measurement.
{"interface": "coincidence interface of Cu(111) with W(110)", "series": ["Clean interfaces of Cu(111) with liners and caps", "Clean interfaces of conductors with W(110)"], "method": "Plane-wave PAW r²SCAN in our DFT code, at 0 K, with a smooth cutoff centred on 450 eV. The cell is a superlattice of 184 atoms and 111 Å², with no vacuum. The wire, Cu, has its own lattice, and its partner is strained to fit. The atoms and the period were relaxed with 3×2 k-points in the plane and 0.25 eV of Gaussian smearing. The works are from single points with 5×4 k-points and 0.2 eV, extrapolated to no smearing, each with a search for lower electronic states, magnetic ones included. The superlattice's k-points are staggered along z on purpose, for which our DFT code can warn of an asymmetric mesh. A parted cell has 13 Å of vacuum and a dipole correction, and was shaken and relaxed, with the atoms at the superlattice's second interface held. No reconstruction of a bare face was searched for. r²SCAN+rVV10, PBEsol and RPBE are single points on those structures, scaled to their own volumes of Cu.", "search": "The learned potentials PET-MAD-XS and PET-MAD proposed forms of a slab, in two independent searches. They made 50 relaxations and 96 short anneals, over translations of one crystal and over the number of Cu atoms at the interface. DFT's low forms then had 20 anneals of 20 ps on another learned potential. The orientation and the partner's termination were chosen, and not searched. The interface was kept sharp, so mixing and reaction weren't tried. r²SCAN relaxed 16 of the forms. The lowest (on the finer mesh, where several were close), or a more symmetric one within 0.03 eV of it, was closed into the superlattice, whose second interface is as cut. That was relaxed again when shaken, and with the potential's likeliest vacancies and extra Cu atoms. Nothing there was over 0.05 eV lower.", "known_errors": "On the same structures of nine interfaces with small repeats and no magnetic metal, two of them with compound wires, VASP's r²SCAN (with rVV10 for one), on other k-points, gave works of separation within 0.05 J/m², and within 1.4%, of our DFT code's. In 12 interfaces with elemental wires that were drawn at random, and in five on SiO2, further anneals of twice the length, from another seed, found no form over 0.05 eV lower. No conductor's thickness was tested. A real liner is often amorphous, off its formula, oxidised or mixed with the wire, and a small cell has no widely spaced misfit dislocations.", "lab_check": "This sort missed its lab check, of works of adhesion. Differences between pairs were off by 1.35 J/m², or 143% of their measured size. Ours was the weakest of the one to three interfaces that we calculated for a pair. Those are at 0 K, and their bare faces can be far more reactive than real ones, while most measurements were made hot.", "works": {"about": "The work of adhesion parts the two materials, and leaves a perfect face of Cu. It's also the work of separation. The last work parts the wire itself, and leaves its 20 nearest atoms in the cell on the partner, in the nearest minimum.", "work_of_adhesion_J_m2": {"r²SCAN": 3.78, "r²SCAN+rVV10": 4.44, "PBEsol": 4.01, "RPBE": 3.05}, "work_of_parting_within_the_wire_J_m2": {"r²SCAN": 3.18, "r²SCAN+rVV10": 3.81, "PBEsol": 3.3, "RPBE": 2.26}, "weaker_cut_by_the_works_of_separation_and_of_parting": {"within the wire": ["r²SCAN", "r²SCAN+rVV10", "PBEsol", "RPBE"]}}, "r²SCAN": {"surface_cells_of_wire_and_partner": [10, 8], "angle_between_their_shortest_lattice_vectors_deg": 5.3, "wire_strain_percent": 0, "partner_principal_strains_percent": [-0.3, -2.3], "wire_thickness_A": 12.6, "partner_thickness_A": 9.0, "wire_atoms_in_a_full_layer": 20, "wire_atoms_added_at_the_interface": 0, "wires_outer_layers": [{"atoms": 20, "spacing_from_the_partners_first_layer_A": 2.25}], "pairs_across_the_interface": {"Cu-W": {"shortest_A": 2.62, "within_3.53_A": {"pairs_per_nm2": 57.8, "mean_A": 2.87}}}, "layers": {"the wire's first layer": {"Cu": {"atoms": 20, "bader_charge_e": -0.11, "range_of_heights_A": 0.12}}, "the partner's first layer": {"W": {"atoms": 16, "bader_charge_e": 0.13, "range_of_heights_A": 0.04}}, "the wire's middle": {"Cu": {"atoms": 40, "bader_charge_e": 0.0}}, "the partner's middle": {"W": {"atoms": 32, "bader_charge_e": 0.02}}}, "work_functions_of_the_bare_faces_eV": {"wire": 4.84, "partner, as strained": 4.94}, "with_more_or_fewer_of_the_wires_atoms": {"about": "These are on the relaxations' mesh, with atoms taken from or given to bulk Cu. The search's slabs have only about 8 Å of the wire, with a free face, and could slide and rebuild. The defects began in the wire's first two layers, and were relaxed with the period and the second interface held, so the two can differ.", "lowest_formation_energy_found_in_the_superlattice_eV": {"vacancy": 0.94, "extra atom": 2.78}, "lowest_slab_found_by_atoms_added_eV": {"-5": 2.16, "-4": 0.77, "-3": 1.3, "-2": 1.34, "-1": 0.92, "0": 0.0, "+1": 2.72}}}, "structure": {"about": "The superlattice's repeat, relaxed in r²SCAN, in Å. The interface is at z = 10.80, with the wire below it, and x is the wire's [-101].", "cell": [[0.0, 4.379, 0.0], [-12.641, 0.0, 0.0], [0.0, 0.73, 21.605]], "atoms": ["Cu -0.160 1.711 1.347", "Cu -1.433 3.901 1.347", "Cu -2.708 1.744 1.381", "Cu -11.526 3.934 1.381", "Cu -3.986 3.995 1.420", "Cu -10.248 1.805 1.420", "Cu -7.737 1.893 1.438", "Cu -6.496 4.082 1.438", "Cu -8.985 4.052 1.443", "Cu -5.249 1.862 1.443", "Cu -0.165 3.226 3.412", "Cu -1.428 1.037 3.412", "Cu -2.695 3.242 3.433", "Cu -11.539 1.052 3.433", "Cu -3.964 1.078 3.471", "Cu -10.269 3.268 3.471", "Cu -9.004 1.102 3.505", "Cu -5.230 3.292 3.505", "Cu -7.745 3.304 3.521", "Cu -6.489 1.114 3.521", "Cu -1.424 2.496 5.479", "Cu -0.169 0.306 5.479", "Cu -2.683 0.318 5.494", "Cu -11.551 2.508 5.494", "Cu -3.949 2.532 5.528", "Cu -10.285 0.342 5.528", "Cu -5.218 0.368 5.566", "Cu -9.016 2.558 5.566", "Cu -6.485 2.574 5.588", "Cu -7.748 0.384 5.588", "Cu -2.664 1.747 7.557", "Cu -11.570 3.937 7.557", "Cu -0.176 1.717 7.562", "Cu -1.417 3.906 7.562", "Cu -3.928 3.994 7.579", "Cu -10.306 1.804 7.579", "Cu -5.205 1.866 7.618", "Cu -9.028 4.055 7.618", "Cu -6.481 4.089 7.651", "Cu -7.753 1.899 7.651", "Cu -3.945 1.106 9.628", "Cu -10.289 3.295 9.628", "Cu -2.695 3.128 9.638", "Cu -11.538 0.939 9.638", "Cu -1.434 0.835 9.685", "Cu -0.158 3.025 9.685", "Cu -5.195 3.464 9.689", "Cu -9.039 1.275 9.689", "Cu -6.470 1.384 9.751", "Cu -7.764 3.574 9.751", "W -11.064 2.186 11.910", "W -3.169 4.375 11.910", "W -1.588 2.209 11.917", "W -0.005 4.398 11.917", "W -9.484 4.344 11.929", "W -4.750 2.154 11.929", "W -7.905 2.133 11.954", "W -6.328 4.323 11.954", "W -0.006 2.189 14.161", "W -1.587 4.378 14.161", "W -11.067 4.367 14.166", "W -3.167 2.177 14.166", "W -9.488 2.163 14.178", "W -4.746 4.352 14.178", "W -7.908 4.341 14.188", "W -6.326 2.152 14.188", "W -1.587 2.188 16.416", "W -0.005 4.378 16.416", "W -11.066 2.178 16.426", "W -3.168 4.367 16.426", "W -9.487 4.352 16.438", "W -4.746 2.163 16.438", "W -7.908 2.151 16.442", "W -6.326 4.341 16.442", "W -1.585 4.397 18.650", "W -0.008 2.207 18.650", "W -3.163 2.186 18.675", "W -11.070 4.376 18.675", "W -7.908 4.320 18.687", "W -6.326 2.131 18.687", "W -9.490 2.154 18.694", "W -4.744 4.343 18.694", "Cu -1.443 2.955 20.852", "Cu -0.149 0.766 20.852", "Cu -2.719 0.875 20.915", "Cu -11.514 3.065 20.915", "Cu -6.479 3.503 20.920", "Cu -7.755 1.314 20.920", "Cu -5.219 1.210 20.967", "Cu -9.015 3.400 20.967", "Cu -3.969 3.233 20.977", "Cu -10.264 1.044 20.977"]}, "run_times": ["search for the interface's forms with the learned potentials PET-MAD-XS and PET-MAD, 2 runs (144 atoms): 536 to 608 s each on 16 vCPUs (AMD EPYC, Intel Xeon).", "r²SCAN relaxation of a bulk crystal, in our DFT code, 2 runs (2 to 4 atoms): 6 to 8 s each on 8 vCPUs (AMD EPYC).", "r²SCAN relaxation, in our DFT code, 24 runs (139 to 185 atoms): 11 to 29 s each on one H200.", "anneals by molecular dynamics, and relaxations with a learned potential, and not DFT, 5 runs (140 to 144 atoms): 380 to 429 s each on one shared H100.", "r²SCAN single point, in our DFT code, 4 runs (144 to 184 atoms): 13 to 77 s each on one H200.", "search for the second interface's translation with the learned potential PET-MAD (184 atoms): 122 s on 8 vCPUs (AMD EPYC).", "r²SCAN relaxation, in our DFT code (184 atoms): 123 s on 16 vCPUs (AMD EPYC).", "search for vacancies and extra atoms with the learned potential PET-MAD (184 atoms): 180 s on 16 vCPUs (AMD EPYC).", "r²SCAN relaxation, in our DFT code (183 atoms): 13 s on one H100.", "r²SCAN single point, in our DFT code (184 atoms): 72 s on one H100.", "r²SCAN+rVV10 relaxation of a bulk crystal, in our DFT code (4 atoms): 9 s on 8 vCPUs (AMD EPYC).", "r²SCAN+rVV10 single point, in our DFT code, 3 runs (184 atoms): 64 to 79 s each on one H200.", "PBEsol relaxation of a bulk crystal, in our DFT code (4 atoms): 7 s on 8 vCPUs (AMD EPYC).", "PBEsol single point, in our DFT code, 2 runs (184 atoms): 32 to 38 s each on one H200.", "RPBE relaxation of a bulk crystal, in our DFT code (4 atoms): 9 s on 8 vCPUs (AMD EPYC).", "RPBE single point, in our DFT code, 3 runs (184 atoms): 35 to 46 s each on one H200.", "PBEsol single point, in our DFT code (184 atoms): 37 s on one H100."]}